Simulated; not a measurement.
{"series": "Local modes of F_O–N_O(0) across hosts", "what_changes": "the host", "about": "These values are gathered from the members' own records, and the series may have further members that aren't given here. A pair of members is compared in the methods that have both. The methods disagree on it if two put it in opposite orders, each by more than any stated margin, and it's otherwise too close to tell if one is within that margin. Signs are counted likewise. A percentage is null where the mean size is within the margin. Agreement between methods doesn't show that they're right.", "quantities": [{"quantity": "the harmonic wavenumber of the highest local vibrational mode of the defect's light atoms and their neighbours, in cm⁻¹", "methods_and_checks": ["Plane-wave PAW DFT in VASP, by finite displacements, in cells of 64 to 224 sites. Each method relaxes the defect itself, on one fixed lattice. A mode counts as local only outside the host's phonon bands, so a defect with none may still vibrate faster than one whose mode lies in a gap between them. Another method's value is for the mode that is highest in r²SCAN, though it may not be that method's own highest. It's r²SCAN's value times their ratio, which may be from a smaller cell or fewer k-points. A small v is a vacancy. For modes of heavier atoms, r²SCAN passed a check against 45 measured lines in semiconductors, with none in an oxide. It found no mode for one. Its harmonic values of the rest were 2.0% off on average and 9% at worst, and its changes between defects in one host were 8% off, with the right sign in 269 of the 270 that were over 3%. HSE06 was about 2% off, and PBEsol and RPBE 3 to 4% too low."], "members": [{"member": "anatase TiO₂", "note": "In r²SCAN no such mode was found."}, {"member": "bixbyite In₂O₃", "note": "In r²SCAN it lies 7% above the host's phonon bands. The light atom with the largest share is N (81%), which is nearest to In at 2.12 Å and In at 2.13 Å.", "r²SCAN": 675.0, "HSE06": 678.0, "PBEsol": 653.0, "RPBE": 675.0}, {"member": "bixbyite Sc₂O₃", "note": "In r²SCAN it lies 5% above the host's phonon bands, but so near them that the longest longitudinal optical waves, which the cell lacks, may reach it. The light atom with the largest share is N (57%), which is nearest to Sc at 2.03 Å and Sc at 2.08 Å.", "r²SCAN": 736.0, "HSE06": 741.0, "PBEsol": 710.0, "RPBE": 728.0}, {"member": "bixbyite Y₂O₃", "note": "In r²SCAN it lies 6% above the host's phonon bands, but so near them that the longest longitudinal optical waves, which the cell lacks, may reach it. The light atom with the largest share is N (67%), which is nearest to Y at 2.20 Å and Y at 2.25 Å.", "r²SCAN": 653.0, "HSE06": 652.0, "PBEsol": 629.0, "RPBE": 645.0}, {"member": "crystalline InGaZnO₄, with Ga and Zn ordered in rows", "note": "In r²SCAN it lies 8% above the host's phonon bands. The light atom with the largest share is N (79%), which is nearest to Ga at 1.86 Å and Ga at 1.91 Å.", "r²SCAN": 755.0, "HSE06": 757.0, "PBEsol": 728.0, "RPBE": 748.0}, {"member": "hexagonal La₂O₃", "note": "In r²SCAN it lies 3% above the host's phonon bands, but so near them that the longest longitudinal optical waves, which the cell lacks, may reach it. The light atom with the largest share is N (58%), which is nearest to La at 2.33 Å and La at 2.33 Å.", "r²SCAN": 570.0, "HSE06": 574.0, "PBEsol": 548.0, "RPBE": 558.0}, {"member": "litharge-type SnO", "note": "In r²SCAN it lies 9% above the host's phonon bands. The light atom with the largest share is N (70%), which is nearest to Sn at 2.16 Å and Sn at 2.16 Å.", "r²SCAN": 581.0, "HSE06": 584.0, "PBEsol": 553.0, "RPBE": 558.0}, {"member": "orthorhombic Si₂N₂O", "note": "In r²SCAN it lies 10% above the host's phonon bands. The light atom with the largest share is N (76%), which is nearest to Si at 1.62 Å and Si at 1.62 Å.", "r²SCAN": 1326.0, "HSE06": 1344.0, "PBEsol": 1289.0, "RPBE": 1275.0}, {"member": "rutile GeO₂", "note": "In r²SCAN it lies 6% above the host's phonon bands, but so near them that the longest longitudinal optical waves, which the cell lacks, may reach it. The light atom with the largest share is N (82%), which is nearest to Ge at 1.80 Å and Ge at 1.80 Å.", "r²SCAN": 915.0, "HSE06": 917.0, "PBEsol": 898.0, "RPBE": 914.0}, {"member": "rutile SnO₂", "note": "In r²SCAN it lies 6% above the host's phonon bands, but so near them that the longest longitudinal optical waves, which the cell lacks, may reach it. The light atom with the largest share is N (82%), which is nearest to Sn at 1.99 Å and Sn at 1.99 Å.", "r²SCAN": 818.0, "HSE06": 817.0, "PBEsol": 795.0, "RPBE": 811.0}, {"member": "wurtzite ZnO", "note": "In r²SCAN it lies 18% above the host's phonon bands. The light atom with the largest share is N (87%), which is nearest to Zn at 1.87 Å and Zn at 1.91 Å.", "r²SCAN": 690.0, "HSE06": 704.0, "PBEsol": 673.0, "RPBE": 683.0}, {"member": "α-Al₂O₃", "note": "In r²SCAN it lies 7% above the host's phonon bands. The light atom with the largest share is N (73%), which is nearest to Al at 1.83 Å and Al at 1.86 Å.", "r²SCAN": 935.0, "HSE06": 932.0, "PBEsol": 918.0, "RPBE": 930.0}], "agreement": {"margin": 10.0, "all methods": {"on_each_member's_sign": {"agree": 11, "disagree": 0}, "on_each_pair's_order": {"agree": 53, "disagree": 0, "too_close_to_tell": 2}}, "HSE06 against r²SCAN": {"on_each_member's_sign": {"agree": 11, "disagree": 0}, "on_each_pair's_order": {"agree": 54, "disagree": 0, "too_close_to_tell": 1}, "mean_difference": 4.18, "mean_absolute_difference_as_percent_of_the_mean_size": 0.6, "mean_absolute_difference_in_changes_between_members_as_percent_of_their_mean_size": 3.0}, "PBEsol against r²SCAN": {"on_each_member's_sign": {"agree": 11, "disagree": 0}, "on_each_pair's_order": {"agree": 54, "disagree": 0, "too_close_to_tell": 1}, "mean_difference": -23.6, "mean_absolute_difference_as_percent_of_the_mean_size": 3.0, "mean_absolute_difference_in_changes_between_members_as_percent_of_their_mean_size": 2.9}, "RPBE against r²SCAN": {"on_each_member's_sign": {"agree": 11, "disagree": 0}, "on_each_pair's_order": {"agree": 53, "disagree": 0, "too_close_to_tell": 2}, "mean_difference": -11.7, "mean_absolute_difference_as_percent_of_the_mean_size": 1.5, "mean_absolute_difference_in_changes_between_members_as_percent_of_their_mean_size": 5.8}}}]}